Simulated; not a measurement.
{"series": "Diffusion of Mg along the Σ9 (221)[1-10] symmetric tilt boundary of metals", "what_changes": "the host", "about": "These values are gathered from the members' own records, and the series may have further members that aren't given here. A pair of members is compared in the methods that have both. The methods disagree on it if two put it in opposite orders, each by more than any stated margin, and it's otherwise too close to tell if one is within that margin. Signs are counted likewise. A percentage is null where the mean size is within the margin. Agreement between methods doesn't show that they're right.", "quantities": [{"quantity": "activation energy in the easiest direction, in eV", "methods_and_checks": ["r²SCAN forms and saddles in the DFT code, from a learned potential's search, with the other methods as single points on those structures, scaled to their own lattices. They're at 0 K, with one defect in a small periodic cell. Each activation energy counts from the lowest state in its own cell, so a boundary that binds the mover can have a higher one than the crystal and still carry more. H, B, C, N and O were made to travel only as interstitials. This sort missed its lab check, of activation energies in metals. Differences between guests in one metal were off by 0.41 eV, or 148% of their measured size. Differences between metals' self-diffusion were off by 0.50 eV, or 54% of their measured size. Most guests' measurements are of the triple product, which includes segregation, and were compared with the route's top over the guest in the perfect crystal. The median of three of our higher-energy boundaries stood for a polycrystal. Each was taken in its easiest direction, though a real polycrystal needs the harder ones too."], "members": [{"member": "Al (fcc)", "note": "For Mg in place of Al, with one Al vacancy, at the boundary: its highest hop along [1-10] moves 4 atoms at once, by 8.8 Å in all, in a cell only 10.2 Å wide, so its barrier may depend on that width.", "r²SCAN": 0.82, "PBEsol": 0.7, "RPBE": 0.65}, {"member": "Cu (fcc)", "r²SCAN": 0.74, "PBEsol": 0.77, "RPBE": 0.61}, {"member": "Rh (fcc)", "r²SCAN": 2.05, "PBEsol": 2.14, "RPBE": 1.83}, {"member": "Ir (fcc)", "r²SCAN": 2.78, "PBEsol": 2.87, "RPBE": 2.51}], "agreement": {"margin": 0.05, "all methods": {"on_each_member's_sign": {"agree": 4, "disagree": 0}, "on_each_pair's_order": {"agree": 5, "disagree": 1}}, "PBEsol against r²SCAN": {"on_each_member's_sign": {"agree": 4, "disagree": 0}, "on_each_pair's_order": {"agree": 5, "disagree": 1}, "mean_difference": 0.0225, "mean_absolute_difference_as_percent_of_the_mean_size": 5.2, "mean_absolute_difference_in_changes_between_members_as_percent_of_their_mean_size": 9.4}, "RPBE against r²SCAN": {"on_each_member's_sign": {"agree": 4, "disagree": 0}, "on_each_pair's_order": {"agree": 5, "disagree": 0, "too_close_to_tell": 1}, "mean_difference": -0.197, "mean_absolute_difference_as_percent_of_the_mean_size": 12.4, "mean_absolute_difference_in_changes_between_members_as_percent_of_their_mean_size": 6.4}}}, {"quantity": "segregation energy of the lowest state, in eV (negative where it's bound)", "methods_and_checks": ["r²SCAN forms and saddles in the DFT code, from a learned potential's search, with the other methods as single points on those structures, scaled to their own lattices. They're at 0 K, with one defect in a small periodic cell. Each activation energy counts from the lowest state in its own cell, so a boundary that binds the mover can have a higher one than the crystal and still carry more. H, B, C, N and O were made to travel only as interstitials. This sort missed its lab check, of activation energies in metals. Differences between guests in one metal were off by 0.41 eV, or 148% of their measured size. Differences between metals' self-diffusion were off by 0.50 eV, or 54% of their measured size. Most guests' measurements are of the triple product, which includes segregation, and were compared with the route's top over the guest in the perfect crystal. The median of three of our higher-energy boundaries stood for a polycrystal. Each was taken in its easiest direction, though a real polycrystal needs the harder ones too."], "members": [{"member": "Al (fcc)", "note": "For Mg in place of Al, with one Al vacancy, at the boundary: its highest hop along [1-10] moves 4 atoms at once, by 8.8 Å in all, in a cell only 10.2 Å wide, so its barrier may depend on that width.", "r²SCAN": -0.15, "PBEsol": -0.15, "RPBE": -0.15}, {"member": "Cu (fcc)", "r²SCAN": -0.32, "PBEsol": -0.36, "RPBE": -0.27}, {"member": "Rh (fcc)", "r²SCAN": -0.18, "PBEsol": -0.17, "RPBE": -0.16}, {"member": "Ir (fcc)", "r²SCAN": -0.23, "PBEsol": -0.2, "RPBE": -0.2}], "agreement": {"margin": 0.05, "all methods": {"on_each_member's_sign": {"agree": 4, "disagree": 0}, "on_each_pair's_order": {"agree": 3, "disagree": 0, "too_close_to_tell": 3}}, "PBEsol against r²SCAN": {"on_each_member's_sign": {"agree": 4, "disagree": 0}, "on_each_pair's_order": {"agree": 3, "disagree": 0, "too_close_to_tell": 3}, "mean_difference": 0.0, "mean_absolute_difference_as_percent_of_the_mean_size": 9.1, "mean_absolute_difference_in_changes_between_members_as_percent_of_their_mean_size": 39.3}, "RPBE against r²SCAN": {"on_each_member's_sign": {"agree": 4, "disagree": 0}, "on_each_pair's_order": {"agree": 3, "disagree": 0, "too_close_to_tell": 3}, "mean_difference": 0.025, "mean_absolute_difference_as_percent_of_the_mean_size": 11.4, "mean_absolute_difference_in_changes_between_members_as_percent_of_their_mean_size": 28.6}}}, {"quantity": "activation energy in the easiest direction less the perfect crystal's, in eV", "methods_and_checks": ["r²SCAN forms and saddles in the DFT code, from a learned potential's search, with the other methods as single points on those structures, scaled to their own lattices. They're at 0 K, with one defect in a small periodic cell. Each activation energy counts from the lowest state in its own cell, so a boundary that binds the mover can have a higher one than the crystal and still carry more. H, B, C, N and O were made to travel only as interstitials. This sort missed its lab check, of activation energies in metals. Differences between guests in one metal were off by 0.41 eV, or 148% of their measured size. Differences between metals' self-diffusion were off by 0.50 eV, or 54% of their measured size. Most guests' measurements are of the triple product, which includes segregation, and were compared with the route's top over the guest in the perfect crystal. The median of three of our higher-energy boundaries stood for a polycrystal. Each was taken in its easiest direction, though a real polycrystal needs the harder ones too."], "members": [{"member": "Al (fcc)", "note": "For Mg in place of Al, with one Al vacancy, at the boundary: its highest hop along [1-10] moves 4 atoms at once, by 8.8 Å in all, in a cell only 10.2 Å wide, so its barrier may depend on that width.", "r²SCAN": -0.63, "PBEsol": -0.63, "RPBE": -0.53}, {"member": "Cu (fcc)", "r²SCAN": -1.05, "PBEsol": -1.11, "RPBE": -0.93}, {"member": "Rh (fcc)", "r²SCAN": -1.55, "PBEsol": -1.78, "RPBE": -1.49}, {"member": "Ir (fcc)", "r²SCAN": -1.47, "PBEsol": -1.72, "RPBE": -1.46}], "agreement": {"margin": 0.05, "all methods": {"on_each_member's_sign": {"agree": 4, "disagree": 0}, "on_each_pair's_order": {"agree": 5, "disagree": 0, "too_close_to_tell": 1}}, "PBEsol against r²SCAN": {"on_each_member's_sign": {"agree": 4, "disagree": 0}, "on_each_pair's_order": {"agree": 6, "disagree": 0}, "mean_difference": -0.135, "mean_absolute_difference_as_percent_of_the_mean_size": 11.5, "mean_absolute_difference_in_changes_between_members_as_percent_of_their_mean_size": 28.9}, "RPBE against r²SCAN": {"on_each_member's_sign": {"agree": 4, "disagree": 0}, "on_each_pair's_order": {"agree": 5, "disagree": 0, "too_close_to_tell": 1}, "mean_difference": 0.0725, "mean_absolute_difference_as_percent_of_the_mean_size": 6.2, "mean_absolute_difference_in_changes_between_members_as_percent_of_their_mean_size": 11.6}}}, {"quantity": "activation energy of that mover's dilute flux in the easiest direction less the perfect crystal's, in eV (with the segregation energy counted)", "methods_and_checks": ["r²SCAN forms and saddles in the DFT code, from a learned potential's search, with the other methods as single points on those structures, scaled to their own lattices. They're at 0 K, with one defect in a small periodic cell. Each activation energy counts from the lowest state in its own cell, so a boundary that binds the mover can have a higher one than the crystal and still carry more. H, B, C, N and O were made to travel only as interstitials. This sort missed its lab check, of activation energies in metals. Differences between guests in one metal were off by 0.41 eV, or 148% of their measured size. Differences between metals' self-diffusion were off by 0.50 eV, or 54% of their measured size. Most guests' measurements are of the triple product, which includes segregation, and were compared with the route's top over the guest in the perfect crystal. The median of three of our higher-energy boundaries stood for a polycrystal. Each was taken in its easiest direction, though a real polycrystal needs the harder ones too."], "members": [{"member": "Al (fcc)", "note": "For Mg in place of Al, with one Al vacancy, at the boundary: its highest hop along [1-10] moves 4 atoms at once, by 8.8 Å in all, in a cell only 10.2 Å wide, so its barrier may depend on that width.", "r²SCAN": -0.78, "PBEsol": -0.77, "RPBE": -0.68}, {"member": "Cu (fcc)", "r²SCAN": -1.37, "PBEsol": -1.47, "RPBE": -1.2}, {"member": "Rh (fcc)", "r²SCAN": -1.72, "PBEsol": -1.95, "RPBE": -1.64}, {"member": "Ir (fcc)", "r²SCAN": -1.71, "PBEsol": -1.92, "RPBE": -1.66}], "agreement": {"margin": 0.05, "all methods": {"on_each_member's_sign": {"agree": 4, "disagree": 0}, "on_each_pair's_order": {"agree": 5, "disagree": 0, "too_close_to_tell": 1}}, "PBEsol against r²SCAN": {"on_each_member's_sign": {"agree": 4, "disagree": 0}, "on_each_pair's_order": {"agree": 5, "disagree": 0, "too_close_to_tell": 1}, "mean_difference": -0.132, "mean_absolute_difference_as_percent_of_the_mean_size": 9.9, "mean_absolute_difference_in_changes_between_members_as_percent_of_their_mean_size": 26.3}, "RPBE against r²SCAN": {"on_each_member's_sign": {"agree": 4, "disagree": 0}, "on_each_pair's_order": {"agree": 5, "disagree": 0, "too_close_to_tell": 1}, "mean_difference": 0.1, "mean_absolute_difference_as_percent_of_the_mean_size": 7.2, "mean_absolute_difference_in_changes_between_members_as_percent_of_their_mean_size": 12.0}}}]}